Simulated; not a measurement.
{"property": "binding of a point defect to a dislocation", "host": "Mo", "host_structure": "bcc", "dislocation": "1/2⟨111⟩ screw dislocation", "burgers_vector": "1/2⟨111⟩, 2.71 Å long", "line": "⟨111⟩", "defect": "interstitial B", "series": ["Interstitials at the 1/2⟨111⟩ screw dislocation in Mo, by defect", "Interstitial B at the dislocations of Mo, by dislocation", "Interstitial B at the 1/2⟨111⟩ screw dislocation in bcc elements, by host"], "definition": "The defect's energy in the perfect crystal less that at its best place found at the core, each over the same cell without it, so that a positive value means attraction. The defect is defined by the atoms added and removed, and may take any shape.", "cell": "A periodic cell of 693 atoms, 8.1 Å long along the line, has two straight dislocations of opposite sign. Each lies 24 Å from the nearest other, and the cell was strained to cancel its mean normal stresses across the line, which leaves shear stresses of up to 0.2 GPa. One dislocation takes the defect.", "method": "Plane-wave PAW DFT in our DFT code, at 0 K, with no vibrations or spin–orbit coupling. Every run has a cutoff of 330 eV (the middle of its fade, and below the program's default for many elements) and Gaussian smearing of 0.25 eV. PBEsol relaxed the structures, at its own lattice. The values in r²SCAN and RPBE are single points on those, scaled to each one's own volume. Each supercell's energy follows our DFT code's search for lower electronic states, magnetic ones included. The reference is a perfect supercell of 216 atoms with the same length along the line. Forces are under 0.02 eV/Å, with the atoms over 11 Å across the line from the defect held, on a 1×1×2 k-mesh that is shifted by a quarter step. Half-shifted meshes of 2×2×6 and 3×3×8 in the two cells, run from the same moments with no new search, change PBEsol's binding by +0.04 eV, which is added to each method's value. They also decide between places within 0.08 eV.", "search": "At the core the learned potential PET-MAD made 82 relaxations, from unlike hollows and other places and from random leaps. DFT relaxed 1 structures: the lowest of those. The perfect crystal was searched likewise, with 1 in DFT.", "known_errors": "This kind of calculation narrowly missed its check against measurements. r²SCAN gave 9 of 13 bindings within a factor of 1.5 (median error 18%), while H in Al, N in Fe, O in Ta and Ag in Al were 36 to 70% too weak. Differences between like cases had 13 of 16 signs right, but a median error of 53%, where 50% was allowed. That covers only the hosts Al, Fe, Ni, Cu, Ag, Ta and W. In a test with embedded-atom potentials, this cell bound a vacancy 0% more strongly in W and 6% more strongly in Fe than a cell over twice as wide. In 5 DFT repeats, a line at least half as long again changed the binding by 0.015 eV (3%) on average. In 11 random cases, a search twice as wide and from another seed changed none by over 0.03 eV (3%). On nine bindings in Al, Cu, Mo and W, eight of them in smaller cells, r²SCAN in VASP differed by 0.012 eV (2%) on average, and by at most 0.035 eV (9%). On 27 in Al, Nb and Ta it differed by 0.029 eV (4%) on average, and most for Fe, whose moments differed too: by 0.12 eV (14%) in Ta, and by 0.23 eV in Nb, where our DFT code found no binding. In 58 tests of r²SCAN, PBEsol and RPBE on small cells, these settings gave forces within 0.5% of those at 600 eV with the default cores.", "binding_energy_eV": {"PBEsol": 1.86, "r²SCAN": 1.81, "RPBE": 1.7}, "agreement": "All find attraction. They span 0.16 eV, or 9% of their mean size.", "structures_in_PBEsol": {"about": "Of the main states. Atoms are given in Å from the guest, with z along the line, and at the core y normal to {110}. The crystal's nearest neighbours are 2.71 Å apart. An interstitial's clean site is the six nearest atoms of the clean cell. A Löwdin charge depends on its basis, and suits only a comparison of the two places.", "clean_core": {"atoms_unlike_the_crystal's_by_common_neighbour_analysis_in_2.71_ang_of_line": {"other": 3}}, "at_the_core": {"ang_from_the_core's_middle": 1.2, "clean_site's_Voronoi_volume_percent_over_the_crystal's": 2.8, "nearest_atoms": "7 Mo at 2.12–2.64 Å", "host_atoms_that_moved_over_0.3_bonds": 0, "Lowdin_charge_e": -0.88, "moment_added_to_the_cell_muB": 0.0, "atoms": ["B 0.00 0.00 0.00", "Mo 1.57 0.62 1.29", "Mo -1.57 0.62 -1.28", "Mo 1.34 0.52 -1.66", "Mo -1.35 0.51 1.66", "Mo 0.05 -1.79 1.41", "Mo -0.06 -1.79 -1.42", "Mo 0.00 2.64 0.00", "Mo 2.59 -1.71 -0.08", "Mo -2.60 -1.71 0.08", "Mo 2.63 2.80 0.50", "Mo -2.64 2.80 -0.50", "Mo -0.01 2.78 -2.71", "Mo 0.00 2.78 2.71", "Mo 3.89 0.51 -0.67", "Mo -3.90 0.51 0.68"]}, "in_the_perfect_crystal": {"nearest_atoms": "6 Mo at 1.98–2.19 Å", "host_atoms_that_moved_over_0.3_bonds": 0, "Lowdin_charge_e": -0.86, "moment_added_to_the_cell_muB": 0.0, "atoms": ["B 0.00 0.00 0.00", "Mo -0.81 -1.40 -1.15", "Mo 0.81 1.41 1.15", "Mo -0.64 -1.10 1.77", "Mo 0.63 1.10 -1.77", "Mo 1.89 -1.09 0.00", "Mo -1.89 1.10 0.00", "Mo 1.93 -1.09 2.72", "Mo -1.93 1.09 -2.72", "Mo 1.91 -1.13 -2.72", "Mo -1.91 1.13 2.72", "Mo -3.21 -1.13 0.87", "Mo 3.21 1.13 -0.87", "Mo 0.63 -3.34 0.87", "Mo -0.63 3.34 -0.87", "Mo 0.65 1.12 3.69", "Mo -0.65 -1.12 -3.69", "Mo 3.27 1.13 1.85", "Mo 0.66 -3.39 -1.85", "Mo -3.27 -1.12 -1.85", "Mo -0.66 3.40 1.85", "Mo -1.96 -3.40 -0.01", "Mo 1.96 3.40 0.01"]}}, "run_times": ["PBEsol relaxation of the host alone in the dipole's cell, with a search for lower electronic states, in our DFT code (693 atoms): 229 s on one H100.", "a search of a defect's sites and shapes, with the learned potential PET-MAD, 2 runs (216 to 693 atoms): 302 to 440 s each on 16 vCPUs (AMD EPYC).", "PBEsol relaxation of the defect in the dipole's cell, with a search for lower electronic states, in our DFT code (694 atoms): 220 s on one H200.", "PBEsol single point of the host alone in the dipole's cell, on a finer mesh, in our DFT code (693 atoms): 78 s on one H200.", "PBEsol single point of the defect in the dipole's cell, on a finer mesh, in our DFT code (694 atoms): 86 s on one H200.", "r²SCAN single point of the defect in the dipole's cell, with a search for lower electronic states, in our DFT code (694 atoms): 341 s on one H200.", "r²SCAN single point of the host alone in the dipole's cell, with a search for lower electronic states, in our DFT code (693 atoms): 332 s on one H200.", "RPBE single point of the defect in the dipole's cell, with a search for lower electronic states, in our DFT code (694 atoms): 185 s on one H100.", "RPBE single point of the host alone in the dipole's cell, with a search for lower electronic states, in our DFT code (693 atoms): 180 s on one H200.", "PBEsol relaxation of the host alone in the perfect supercell, with a search for lower electronic states, in our DFT code (216 atoms): 694 s on 16 vCPUs (AMD EPYC).", "PBEsol relaxation of the defect in the perfect supercell, with a search for lower electronic states, in our DFT code (217 atoms): 769 s on 16 vCPUs (AMD EPYC).", "PBEsol single point of the host alone in the perfect supercell, on a finer mesh, in our DFT code (216 atoms): 24 s on one H100.", "PBEsol single point of the defect in the perfect supercell, on a finer mesh, in our DFT code (217 atoms): 27 s on one H200.", "r²SCAN single point of the defect in the perfect supercell, with a search for lower electronic states, in our DFT code (217 atoms): 1,254 s on 16 vCPUs (AMD EPYC).", "r²SCAN single point of the host alone in the perfect supercell, with a search for lower electronic states, in our DFT code (216 atoms): 1,395 s on 16 vCPUs (AMD EPYC).", "RPBE single point of the defect in the perfect supercell, with a search for lower electronic states, in our DFT code (217 atoms): 792 s on 16 vCPUs (AMD EPYC).", "RPBE single point of the host alone in the perfect supercell, with a search for lower electronic states, in our DFT code (216 atoms): 748 s on 16 vCPUs (AMD EPYC)."]}